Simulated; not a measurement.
{"formula": "Cm2O3", "space_group": "P-3m1", "property": "magnetic ground state among collinear orders", "method": {"name": "r²SCAN", "program": "dft", "known_error": "On compounds of Ce, Yb and the actinides in our tests, it told rightly whether a magnet has a net moment or is an antiferromagnet in 29 of 41, and gave moments to 30 of 43 that have no magnetic order."}, "notes": ["The moments are spins alone, and a site's is that within a sphere whose radius is about 0.4 of its atom's shortest bond.", "The values with spin–orbit coupling rest on a further run, with no atom moved and the spins started along c. All the others leave it out.", "Nearly all the compounds of Cm from which the hull is built are copies of like elements' compounds, so a missing competing phase is likelier than usual.", "The fillings of the 5f orbitals in these states weren't compared, so some of the difference between them may not be a coupling of the spins.", "The gap in r²SCAN is typically 20 to 30% too narrow, by our tests.", "With spin–orbit coupling a gap in r²SCAN is usually too narrow, so it needn't be nearer the real one than the gap without."], "caution": "Some of these results are doubtful; see the notes after them.", "structure": {"cell": {"a": 3.801, "c": 5.982}, "sites": [["Cm", "2d", "1/3", "2/3", 0.2473], ["O", "1a", 0, 0, 0], ["O", "2d", "1/3", "2/3", 0.643]], "relaxed_in": "r²SCAN", "starting_structure": "a guess, made by putting other elements into another crystal's structure, with its cell estimated from like compounds, by learned potentials and a fit to DFT's volumes"}, "values": {"magnetic_order": "antiferromagnetic", "kind_of_order_is_decided_in_this_method": true, "net_moment_μB_per_formula_unit": 0.0, "site_moments_μB": {"Cm": [6.31, -6.31]}, "with_spin_orbit": {"sizes_of_spin_moments_μB": {"Cm": 6.13}}, "without_it_on_the_same_k_points": {"sizes_of_spin_moments_μB": {"Cm": 6.31}}, "list_of_orders": [{"order": "the ground state's order (spins opposed in 2/3 of the Cm–Cm pairs at 3.68 Å, 2/3 at 3.74 Å and 1/3 at 5.30 Å)", "energy_meV_per_magnetic_atom": -31}, {"order": "spins opposed in 2/3 of the Cm–Cm pairs at 3.68 Å, 2/3 at 3.74 Å and none at 5.30 Å", "energy_meV_per_magnetic_atom": -30}, {"order": "spins opposed in 1/3 of the Cm–Cm pairs at 3.68 Å, 2/3 at 3.74 Å and all at 5.30 Å", "energy_meV_per_magnetic_atom": -30}, {"order": "spins opposed in 2/3 of the Cm–Cm pairs at 3.68 Å, 1/3 at 3.74 Å and none at 5.30 Å", "energy_meV_per_magnetic_atom": -27}, {"order": "parallel spins", "energy_meV_per_magnetic_atom": 0}]}, "ground_state": {"method": "r²SCAN", "program": "dft", "energy_above_hull_meV_per_atom": 8}, "notes_on_the_results": {"notes": ["By their coarse meshes of k-points, the list's energies can be several meV off.", "The crystal lies 8 meV per atom above another structure of this formula, one built by analogy with a form of Sm₂O₃, in space group Ia-3.", "Spins are opposed in 2/3 of the Cm–Cm pairs at 3.68 Å and in 2/3 at 3.74 Å. The pairs that O bridges at over 140° are Cm–O–Cm at 5.29 Å (180°), 1/3 opposed.", "This is the lowest state found from nine collinear starts. The list's distances and energies, per Cm, are from rougher runs with fewer k-points, on the structure relaxed from parallel spins. With the two compared states relaxed and with the full k-points, this state lies 31 meV per Cm below parallel spins. The list leaves out further states, from −26 up."]}}